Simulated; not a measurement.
{"formula": "Sr2Pt3Cu", "space_group": "R-3m", "property": "Bader charges", "method": {"name": "r²SCAN, with Bader's analysis of the density", "program": "our DFT code", "known_error": "In our tests on over 100 crystals, our DFT code's and VASP's mean charges of an element differed by 0.01 e in the median, and by about 0.3 e at most, in perchlorates, where our DFT code's match a calculation with all the electrons."}, "notes": ["A Bader charge is not an oxidation state: in a salt it's usually smaller, and in an alloy it also counts how the atoms share the space.", "Our own script averages the atoms' charges, and gives any maximum of the density on a bond between two like atoms of a non-metal or metalloid to those atoms.", "Electrons between the atoms, as in an electride, count as an atom's unless the density has a maximum there.", "The values leave out spin–orbit coupling."], "values": {"mean_charges_e": {"Sr": 1.34, "Pt": -0.9, "Cu": 0.02}, "mean_basin_volumes_Å3": {"Sr": 16.8, "Pt": 22.9, "Cu": 14.5}}, "structure": {"cell": {"a": 5.595, "c": 12.919}, "sites": [["Sr", "6c", 0, 0, 0.3749], ["Pt", "9d", 0.5, 0, 0.5], ["Cu", "3a", 0, 0, 0]], "relaxed_in": "r²SCAN", "starting_structure": "a guess, made by putting other elements into another crystal's structure, and relaxing or resizing it with learned potentials"}, "ground_state": {"method": "r²SCAN", "program": "our DFT code", "energy_above_hull_meV_per_atom": 9, "magnetic_order": "none"}, "run_times": {"this_property": ["Our DFT code, r²SCAN single point with Bader charges (6 atoms, 9×9×9 k-mesh): 11 s on 4 vCPUs (AMD EPYC)."]}}